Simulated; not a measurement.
{"formula": "NbP2Se8", "space_group": "P-4n2", "property": "band gap", "method": {"name": "HSE06, without phonons or spin–orbit coupling, but for the values that name the coupling", "program": "dft", "known_error": "In our tests on 150 semiconductors to which it gave 1 to 4 eV, HSE06 missed the measured gap by 0.3 eV on average, and was up to about 1 eV too narrow in ionic ones."}, "notes": ["HSE06's band edges were sought on its k-mesh, at points where the ground state's bands lie at or near their edges, and where its own levels pointed to a narrower gap. So a place that symmetry doesn't fix is usually taken from those bands, and is only rough.", "Coordinates of k are in the reciprocal axes of the conventional cell."], "structure": {"cell": {"a": 12.739, "c": 7.61}, "sites": [["Nb", "4f", 0.0809, 0.4191, 0.25], ["P", "8i", 0.078, 0.1727, 0.0745], ["Se", "8i", 0.0128, 0.772, 0.2977], ["Se", "8i", 0.0177, 0.8533, 0.8273], ["Se", "8i", 0.0619, 0.5653, 0.0009], ["Se", "8i", 0.1905, 0.2916, 0.0085]], "relaxed_in": "r²SCAN+rVV10", "starting_structure": "a guess, made by putting other elements into another crystal's structure, and relaxing or resizing it with learned potentials"}, "values": {"band_gap_eV": 1.73, "gap_type": "indirect", "valence_top_at": "Z", "conduction_bottom_at": "near k = (0.5, 0.5, 0.25)", "least_direct_gap_eV": 1.78, "least_direct_gap_at": "A", "band_gap_with_spin_orbit_eV": 1.72}, "ground_state": {"method": "r²SCAN+rVV10", "program": "dft", "energy_above_hull_meV_per_atom": 0, "band_gap_eV": 1.15, "magnetic_order": "none"}, "notes_on_the_results": {"notes": ["The gap with spin–orbit coupling is HSE06's, less the 0.01 eV that the coupling takes from the gap in r²SCAN on this structure."]}, "run_times": {"this_property": ["HSE06 single point with band energies (44 atoms, 4 k-points, bands at 4 k-points): 2.4 min on 32 vCPUs (Intel Xeon).", "r²SCAN single point (44 atoms, 8 k-points): 38 s on 4 vCPUs (Intel Xeon).", "r²SCAN single point (44 atoms, 45 k-points): 38 s on 16 vCPUs (Intel Xeon).", "r²SCAN single point with band energies, 3 runs (44 atoms, 8 k-points): from 31 s (bands at 5 k-points) to 2.0 min (bands at 32 k-points) on 16 vCPUs (Intel Xeon), summing to 4.2 min.", "r²SCAN+SOC single point with band energies (44 atoms, 8 k-points, with a search for the band edges over many further k-points): 24 min on 16 vCPUs (Intel Xeon).", "Together these used 9.0 vCPU-hours.", "Of these, the runs added for a study of the band edges with spin–orbit coupling (methods run: r²SCAN, r²SCAN+SOC) used 7.7 vCPU-hours.", "A calculation may also rest on runs that weren't added for it."]}}